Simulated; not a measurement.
{"material": "Pm-3m SrTiO₃(100) on P-3m1 La₂O₃(0001)", "family": "junctions of semiconductors and insulators", "design": {"substrate": "La2O3", "film": "SrTiO3", "fit": 1}, "method": "One abrupt interface between two stoichiometric slabs in vacuum, at 0 K, with the film strained to the substrate. Indices are on the axes of each space group's standard setting. Each crystal was relaxed beforehand in r²SCAN+rVV10 in VASP. The learned potential PET-MAD ranked its faces and endings, and with D3 chose the arrangement, and but for magnetic metals and some other magnets set the film's thinning and inner displacements and each slab's far face, which DFT holds as they are. r²SCAN+rVV10 in our DFT code (PAW, 480 eV, dipole correction) relaxed up to 6 Å on each side of the interface, and the same atoms of each slab alone, for up to three pairs of endings. The values are those of the pair with the highest work of separation less the cost of its two cuts, which is the potential's less what the bare slabs gain in DFT. Band edges are those of the unstrained bulk crystals in HSE06, plus any spin–orbit shift from r²SCAN in VASP, lined up by the atoms' potentials in each slab's middle, and followed to the interface along any field there.", "check_against_measurements": {"summary": "The valence offsets were compared with published measurements on 103 pairs, whatever face was measured, and the conduction offsets on 40, many of them derived from measured gaps. They were 0.91 and 0.93 eV off (root mean square). Half of the valence offsets were within 0.38 eV, but 19 missed by over 1 eV, and the worst by 3.9 eV. Sorted afterwards, those with a face that is said to be made neutral by a partly filled plane, or with a warning of a field, did no better than predicting no change, and those with a gap of over 6 eV were about 1.2 eV off. The work and the dipole are unchecked. About a fifth of the library was added after this comparison: most of its magnets, ordered alloys and semimetals, every crystal of over 24 atoms, and those with Pr, Nd or a noble gas.", "properties": {"valence offset": {"bar": "missed, with a mean error in a change of 0.92 eV, against a bar of 0.35 and 1.76 for predicting no change", "least_change_taken_as_resolved": "0.95 eV"}, "conduction offset": {"bar": "missed, with a mean error in a change of 0.70 eV, against a bar of 0.35 and 1.42 for predicting no change", "least_change_taken_as_resolved": "0.95 eV"}}}, "warnings": ["Nothing tests how far the two crystals would react in time, or whether this interface could be grown. Other faces, endings or oxygen contents can give very different values."], "caution": "Some of these results are doubtful; see the notes after them.", "substrate": {"formula": "La2O3", "space_group": "P-3m1", "lattice_lengths_A": [3.924, 3.924, 6.077], "face": "(0001)", "cells_in_the_ending": 1, "outer_planes_before_relaxing": "O, La at 0.7 Å, O at 2.1 Å", "on_the_relaxed_bare_face": "each element's outermost atom lies at a depth of 0.0 Å for O and 0.6 Å for La", "hse06_gap_eV": 5.27, "r2scan_rvv10_gap_without_spin_orbit_coupling_eV": 4.18, "spin_orbit_coupling_included": true, "bare_ionisation_energy_eV": 6.37, "bare_electron_affinity_eV": 1.09}, "film": {"formula": "SrTiO3", "space_group": "Pm-3m", "lattice_lengths_A": [3.902, 3.902, 3.902], "face": "(100)", "cells_in_the_ending": 1, "outer_planes_before_relaxing": "TiO₂, SrO at 2.0 Å", "on_the_relaxed_bare_face": "each element's outermost atom lies at a depth of 0.0 Å for O, 0.1 Å for Ti and 1.8 Å for Sr", "note": "The lattice lengths are the unstrained crystal's, and the bare levels the strained film's.", "hse06_gap_eV": 3.34, "r2scan_rvv10_gap_without_spin_orbit_coupling_eV": 2.27, "spin_orbit_coupling_included": true, "bare_ionisation_energy_eV": 7.14, "bare_electron_affinity_eV": 3.8}, "fit": "5 cells of SrTiO₃(100) on 6 of La₂O₃(0001), with [010] along [11-20], in 80.0 Å² and 215 atoms; the film is strained by +4.5% and +0.6% in the plane and −1.2% along its normal", "values": {"valence_offset_eV": -0.28, "conduction_offset_eV": -2.22, "work_of_separation_J_per_m2": 1.52, "shortest_distance_across_A": 1.86, "interface_dipole_eV": 0.49, "alignment": "staggered (type II), with the lower conduction edge in SrTiO₃ and the higher valence edge in La₂O₃"}, "standard_errors": {}, "definitions": {"valence_offset_eV": "The film's valence edge less the substrate's.", "conduction_offset_eV": "The film's conduction edge less the substrate's.", "work_of_separation_J_per_m2": "The energy to part the interface into two relaxed slabs, with the film still strained.", "shortest_distance_across_A": "The shortest distance between an atom of the substrate and one of the film.", "interface_dipole_eV": "How far joining raises the film's levels against the substrate's, from where a common vacuum level puts them."}, "search": ["the learned potential PET-MAD, with D3's dispersion, relaxed 32 placings of 2 pairs of endings, and has a work of separation of 1.72 J/m² for this one", "La₂O₃ ends, before relaxing and in one cell of its face, in O, La at 0.7 Å, O at 2.1 Å", "SrTiO₃ ends, before relaxing and in one cell of its face, in TiO₂, SrO at 2.0 Å"], "other_endings": ["in the same DFT with SrTiO₃ ending in SrO, TiO₂ at 2.0 Å, which ranks 0.64 J/m² behind: valence offset +0.34 eV, conduction offset −1.60 eV, dipole −1.41 eV and work of separation 0.88 J/m², with a bare ionisation energy of 4.62 eV for SrTiO₃ and Sr–O nearest across (its joined cell's furthest atom, of La, moved 0.71 Å)"], "bonding": "shortest distance across 1.86 Å (Ti–O, the film's atom first); contacts within 1.17 times their covalent radii and 0.7 Å of both atoms' shortest: Ti–O 6.2 per nm² at 1.86–2.01 Å, O–La 17.5 per nm² at 2.47–3.11 Å", "structure": {"cell_A": [[3.924, 0.0, 0.0], [0.0, 20.39, 0.0], [0.0, 0.0, 50.4]], "symbols": "O La O La O O La O La O O La O La O O La O La O O La O La O O La O La O O La O La O O La O La O O La O La O O La O La O O La O La O O La O La O O La O La O O La O La O O La O La O O La O La O O La O La O O La O La O Sr O Ti O O Sr O Ti O O Sr O Ti O O Sr O Ti O O Sr O Ti O O Sr O Ti O O Sr O Ti O O Sr O Ti O O Sr O Ti O O Sr O Ti O O Sr O Ti O O Sr O Ti O O Sr O Ti O O Sr O Ti O O Sr O Ti O O Sr O Ti O O Sr O Ti O O Sr O Ti O O Sr O Ti O O Sr O Ti O O Sr O Ti O O Sr O Ti O O Sr O Ti O O Sr O Ti O O Sr O Ti O O", "substrate_atoms": 90, "positions_from_the_learned_potential_A": [[3.92, 2.26, 7.29], [1.96, 1.13, 7.92], [0.0, 0.01, 9.45], [3.92, 2.26, 10.94], [1.96, 1.13, 11.62], [-0.0, 2.27, 13.38], [1.96, 1.13, 14.04], [0.0, 0.0, 15.53], [-0.0, 2.27, 17.02], [1.96, 1.13, 17.68], [3.86, 2.35, 19.31], [1.89, 1.35, 20.05], [0.13, 0.59, 21.68], [0.4, 2.27, 23.3], [2.27, 0.81, 23.96], [1.96, 5.66, 7.29], [3.92, 4.53, 7.92], [1.96, 3.4, 9.45], [1.96, 5.66, 10.94], [0.0, 4.53, 11.62], [1.96, 5.66, 13.38], [3.92, 4.53, 14.04], [1.96, 3.4, 15.53], [1.96, 5.66, 17.02], [3.92, 4.53, 17.68], [1.94, 5.68, 19.45], [3.91, 4.58, 20.14], [1.54, 3.23, 21.52], [0.34, 6.06, 23.77], [2.58, 3.98, 23.94], [3.92, 9.06, 7.29], [1.96, 7.92, 7.92], [0.0, 6.8, 9.45], [3.92, 9.06, 10.94], [1.96, 7.93, 11.62], [-0.0, 9.06, 13.38], [1.96, 7.93, 14.04], [-0.0, 6.8, 15.53], [-0.0, 9.06, 17.02], [1.96, 7.93, 17.68], [3.88, 9.03, 19.49], [1.92, 7.88, 20.28], [0.11, 6.62, 21.64], [0.89, 9.78, 23.74], [2.3, 7.71, 23.83], [1.96, 12.46, 7.29], [3.92, 11.32, 7.92], [1.96, 10.2, 9.45], [1.96, 12.46, 10.94], [0.0, 11.33, 11.62], [1.96, 12.46, 13.38], [-0.0, 11.33, 14.04], [1.96, 10.2, 15.53], [1.96, 12.46, 17.02], [-0.0, 11.33, 17.68], [1.95, 12.4, 19.53], [0.0, 11.23, 20.17], [1.62, 10.02, 21.67], [0.39, 13.39, 23.99], [2.36, 11.78, 23.9], [3.92, 15.86, 7.29], [1.96, 14.72, 7.92], [0.0, 13.6, 9.45], [3.92, 15.86, 10.94], [1.96, 14.73, 11.62], [-0.0, 15.86, 13.38], [1.96, 14.73, 14.04], [-0.0, 13.59, 15.53], [-0.0, 15.86, 17.02], [1.96, 14.73, 17.68], [0.08, 15.83, 19.41], [2.06, 14.67, 20.24], [0.2, 14.02, 21.76], [0.28, 16.37, 23.12], [2.27, 15.09, 23.86], [1.96, 19.25, 7.29], [3.92, 18.12, 7.92], [1.96, 17.0, 9.45], [1.96, 19.26, 10.94], [0.0, 18.13, 11.62], [1.96, 19.26, 13.38], [3.92, 18.12, 14.04], [1.96, 16.99, 15.53], [1.96, 19.26, 17.02], [3.92, 18.12, 17.68], [2.02, 19.29, 19.67], [0.06, 17.98, 20.04], [2.12, 16.93, 21.5], [2.15, 19.49, 22.45], [0.18, 18.51, 22.93], [0.42, 1.86, 42.88], [2.39, 19.96, 43.11], [2.38, 20.19, 41.25], [0.43, 20.06, 41.19], [2.38, 1.67, 41.2], [0.42, 1.77, 39.21], [2.39, 20.02, 39.26], [2.39, 20.06, 37.35], [0.43, 20.06, 37.35], [2.39, 1.71, 37.35], [0.43, 1.71, 35.43], [2.39, 20.06, 35.43], [2.39, 20.06, 33.5], [0.43, 20.06, 33.5], [2.39, 1.71, 33.5], [0.43, 1.71, 31.57], [2.39, 20.06, 31.57], [2.42, 20.16, 29.6], [0.4, 20.03, 29.6], [2.4, 1.64, 29.58], [0.47, 1.98, 27.84], [2.34, 19.9, 27.63], [2.47, 0.26, 25.79], [0.37, 20.31, 25.79], [2.45, 1.97, 26.27], [0.42, 18.18, 42.88], [2.39, 15.88, 43.11], [2.38, 16.11, 41.25], [0.43, 15.98, 41.19], [2.38, 17.98, 41.2], [0.42, 18.08, 39.21], [2.39, 15.94, 39.26], [2.39, 15.98, 37.35], [0.43, 15.98, 37.35], [2.39, 18.02, 37.35], [0.43, 18.02, 35.43], [2.39, 15.98, 35.43], [2.39, 15.98, 33.5], [0.43, 15.98, 33.5], [2.39, 18.02, 33.5], [0.43, 18.02, 31.57], [2.39, 15.98, 31.57], [2.37, 16.14, 29.62], [0.41, 15.9, 29.64], [2.38, 17.95, 29.62], [0.41, 18.25, 27.42], [2.34, 15.91, 27.66], [2.31, 15.82, 25.73], [0.35, 15.51, 25.62], [2.31, 17.55, 25.36], [0.42, 14.1, 42.88], [2.39, 11.8, 43.11], [2.38, 12.03, 41.25], [0.43, 11.9, 41.19], [2.38, 13.9, 41.2], [0.42, 14.01, 39.21], [2.39, 11.86, 39.26], [2.39, 11.9, 37.35], [0.43, 11.9, 37.35], [2.39, 13.94, 37.35], [0.43, 13.94, 35.43], [2.39, 11.9, 35.43], [2.39, 11.9, 33.5], [0.43, 11.9, 33.5], [2.39, 13.94, 33.5], [0.43, 13.94, 31.57], [2.39, 11.9, 31.57], [2.37, 11.96, 29.68], [0.43, 11.81, 29.65], [2.38, 13.8, 29.56], [0.4, 14.03, 27.81], [2.4, 11.5, 27.77], [2.42, 11.74, 25.93], [0.43, 11.58, 25.77], [2.37, 13.56, 26.03], [0.42, 10.02, 42.88], [2.39, 7.72, 43.11], [2.38, 7.95, 41.25], [0.43, 7.82, 41.19], [2.38, 9.82, 41.2], [0.42, 9.93, 39.21], [2.39, 7.78, 39.26], [2.39, 7.83, 37.35], [0.43, 7.83, 37.35], [2.39, 9.87, 37.35], [0.43, 9.87, 35.43], [2.39, 7.83, 35.43], [2.39, 7.83, 33.5], [0.43, 7.83, 33.5], [2.39, 9.87, 33.5], [0.43, 9.87, 31.57], [2.39, 7.83, 31.57], [2.39, 7.91, 29.71], [0.43, 7.78, 29.63], [2.39, 9.76, 29.74], [0.44, 9.83, 27.83], [2.38, 7.81, 27.71], [2.45, 7.83, 25.82], [0.43, 7.76, 25.71], [2.38, 9.7, 25.68], [0.42, 5.94, 42.88], [2.39, 3.65, 43.11], [2.38, 3.87, 41.25], [0.43, 3.75, 41.19], [2.38, 5.74, 41.2], [0.42, 5.85, 39.21], [2.39, 3.7, 39.26], [2.39, 3.75, 37.35], [0.43, 3.75, 37.35], [2.39, 5.79, 37.35], [0.43, 5.79, 35.43], [2.39, 3.75, 35.43], [2.39, 3.75, 33.5], [0.43, 3.75, 33.5], [2.39, 5.79, 33.5], [0.43, 5.79, 31.57], [2.39, 3.75, 31.57], [2.4, 3.94, 29.68], [0.45, 3.77, 29.69], [2.4, 5.8, 29.75], [0.44, 5.88, 27.77], [2.45, 4.0, 27.8], [2.37, 3.96, 25.79], [0.52, 3.87, 25.82], [2.45, 5.85, 25.81]], "relaxed_positions_A": [[3.92, 2.26, 7.29], [1.96, 1.13, 7.92], [0.0, 0.01, 9.45], [3.92, 2.26, 10.94], [1.96, 1.13, 11.62], [0.0, 2.27, 13.38], [1.96, 1.13, 14.04], [0.0, 0.0, 15.53], [0.0, 2.27, 17.02], [1.96, 1.13, 17.68], [3.86, 2.34, 19.33], [1.9, 1.34, 20.05], [0.14, 0.54, 21.69], [0.38, 2.26, 23.3], [2.26, 0.81, 23.98], [1.96, 5.66, 7.29], [3.92, 4.53, 7.92], [1.96, 3.4, 9.45], [1.96, 5.66, 10.94], [0.0, 4.53, 11.62], [1.96, 5.66, 13.38], [3.92, 4.53, 14.04], [1.96, 3.4, 15.53], [1.96, 5.66, 17.02], [3.92, 4.53, 17.68], [1.94, 5.67, 19.46], [3.92, 4.58, 20.14], [1.54, 3.2, 21.56], [0.34, 6.04, 23.78], [2.57, 4.0, 23.95], [3.92, 9.06, 7.29], [1.96, 7.92, 7.92], [0.0, 6.8, 9.45], [3.92, 9.06, 10.94], [1.96, 7.93, 11.62], [0.0, 9.06, 13.38], [1.96, 7.93, 14.04], [0.0, 6.8, 15.53], [0.0, 9.06, 17.02], [1.96, 7.93, 17.68], [3.89, 9.04, 19.51], [1.93, 7.88, 20.28], [0.13, 6.6, 21.66], [0.86, 9.77, 23.74], [2.29, 7.7, 23.85], [1.96, 12.46, 7.29], [3.92, 11.32, 7.92], [1.96, 10.2, 9.45], [1.96, 12.46, 10.94], [0.0, 11.33, 11.62], [1.96, 12.46, 13.38], [0.0, 11.33, 14.04], [1.96, 10.2, 15.53], [1.96, 12.46, 17.02], [0.0, 11.33, 17.68], [1.96, 12.4, 19.55], [0.01, 11.24, 20.17], [1.63, 10.01, 21.69], [0.36, 13.4, 24.0], [2.36, 11.79, 23.92], [3.92, 15.86, 7.29], [1.96, 14.72, 7.92], [0.0, 13.6, 9.45], [3.92, 15.86, 10.94], [1.96, 14.73, 11.62], [0.0, 15.86, 13.38], [1.96, 14.73, 14.04], [0.0, 13.59, 15.53], [0.0, 15.86, 17.02], [1.96, 14.73, 17.68], [0.08, 15.85, 19.44], [2.05, 14.66, 20.24], [0.19, 13.97, 21.76], [0.26, 16.37, 23.11], [2.26, 15.12, 23.88], [1.96, 19.25, 7.29], [3.92, 18.12, 7.92], [1.96, 17.0, 9.45], [1.96, 19.26, 10.94], [0.0, 18.13, 11.62], [1.96, 19.26, 13.38], [3.92, 18.12, 14.04], [1.96, 16.99, 15.53], [1.96, 19.26, 17.02], [3.92, 18.12, 17.68], [2.02, 19.29, 19.65], [0.06, 18.02, 20.03], [2.12, 16.98, 21.54], [2.15, 19.46, 22.49], [0.18, 18.51, 23.07], [0.41, 1.85, 42.91], [2.38, 19.95, 43.14], [2.37, 20.17, 41.27], [0.42, 20.05, 41.21], [2.38, 1.65, 41.23], [0.42, 1.76, 39.23], [2.38, 20.0, 39.29], [2.38, 20.05, 37.38], [0.42, 20.05, 37.38], [2.38, 1.7, 37.38], [0.42, 1.7, 35.45], [2.38, 20.05, 35.45], [2.38, 20.05, 33.52], [0.42, 20.05, 33.52], [2.38, 1.7, 33.52], [0.42, 1.7, 31.6], [2.38, 20.05, 31.6], [2.41, 20.15, 29.6], [0.39, 20.03, 29.63], [2.39, 1.64, 29.6], [0.46, 1.97, 27.85], [2.33, 19.91, 27.66], [2.45, 0.27, 25.81], [0.36, 20.34, 25.83], [2.44, 1.97, 26.29], [0.41, 18.16, 42.91], [2.38, 15.87, 43.14], [2.37, 16.1, 41.27], [0.42, 15.97, 41.21], [2.38, 17.97, 41.23], [0.42, 18.07, 39.23], [2.38, 15.93, 39.29], [2.38, 15.97, 37.38], [0.42, 15.97, 37.38], [2.38, 18.01, 37.38], [0.42, 18.01, 35.45], [2.38, 15.97, 35.45], [2.38, 15.97, 33.52], [0.42, 15.97, 33.52], [2.38, 18.01, 33.52], [0.42, 18.01, 31.6], [2.38, 15.97, 31.6], [2.37, 16.13, 29.63], [0.4, 15.89, 29.67], [2.37, 17.94, 29.64], [0.4, 18.24, 27.4], [2.33, 15.87, 27.69], [2.3, 15.82, 25.76], [0.34, 15.52, 25.65], [2.3, 17.56, 25.47], [0.41, 14.09, 42.91], [2.38, 11.79, 43.14], [2.37, 12.02, 41.27], [0.42, 11.89, 41.21], [2.38, 13.89, 41.23], [0.42, 13.99, 39.23], [2.38, 11.85, 39.29], [2.38, 11.89, 37.38], [0.42, 11.89, 37.38], [2.38, 13.93, 37.38], [0.42, 13.93, 35.45], [2.38, 11.89, 35.45], [2.38, 11.89, 33.52], [0.42, 11.89, 33.52], [2.38, 13.93, 33.52], [0.42, 13.93, 31.6], [2.38, 11.89, 31.6], [2.36, 11.94, 29.69], [0.42, 11.8, 29.67], [2.37, 13.78, 29.6], [0.39, 14.01, 27.83], [2.39, 11.51, 27.8], [2.4, 11.74, 25.94], [0.42, 11.59, 25.79], [2.36, 13.56, 26.04], [0.41, 10.01, 42.91], [2.38, 7.71, 43.14], [2.37, 7.94, 41.27], [0.42, 7.81, 41.21], [2.38, 9.81, 41.23], [0.42, 9.92, 39.23], [2.38, 7.77, 39.29], [2.38, 7.81, 37.38], [0.42, 7.81, 37.38], [2.38, 9.85, 37.38], [0.42, 9.85, 35.45], [2.38, 7.81, 35.45], [2.38, 7.81, 33.52], [0.42, 7.81, 33.52], [2.38, 9.85, 33.52], [0.42, 9.85, 31.6], [2.38, 7.81, 31.6], [2.39, 7.9, 29.71], [0.42, 7.78, 29.65], [2.38, 9.75, 29.77], [0.43, 9.82, 27.84], [2.37, 7.82, 27.74], [2.44, 7.83, 25.82], [0.41, 7.76, 25.73], [2.37, 9.7, 25.69], [0.41, 5.93, 42.91], [2.38, 3.63, 43.14], [2.37, 3.86, 41.27], [0.42, 3.73, 41.21], [2.38, 5.73, 41.23], [0.42, 5.84, 39.23], [2.38, 3.69, 39.29], [2.38, 3.74, 37.38], [0.42, 3.74, 37.38], [2.38, 5.78, 37.38], [0.42, 5.78, 35.45], [2.38, 3.74, 35.45], [2.38, 3.74, 33.52], [0.42, 3.74, 33.52], [2.38, 5.78, 33.52], [0.42, 5.78, 31.6], [2.38, 3.74, 31.6], [2.39, 3.93, 29.69], [0.44, 3.76, 29.71], [2.39, 5.79, 29.78], [0.44, 5.87, 27.78], [2.45, 4.0, 27.82], [2.37, 3.96, 25.8], [0.51, 3.87, 25.82], [2.43, 5.85, 25.85]], "largest_force_eV_per_A": 0.066}, "notes_on_the_results": {"warnings": ["The joined cell has rearranged, moving an atom of La in La₂O₃ by 2.1 Å, and another search could end elsewhere."]}, "run_times": ["structure search with the learned potential PET-MAD and D3 (215 atoms): 653 s on 16 vCPUs (AMD EPYC).", "r²SCAN+rVV10 potentials and edges of a bulk crystal in our DFT code, 2 runs (5 atoms): 4 to 6 s each on 16 vCPUs (AMD EPYC).", "HSE06 band edges of a bulk crystal in our DFT code, 2 runs (5 atoms): 5 to 7 s each on 16 vCPUs (AMD EPYC, Intel Xeon).", "r²SCAN+rVV10 relaxation of a slab in our DFT code, 5 runs (90 to 215 atoms): 196 to 1,559 s each on 16 vCPUs (AMD EPYC).", "r²SCAN+rVV10 single point of a slab in our DFT code, 5 runs (90 to 215 atoms): 129 to 645 s each on 16 vCPUs (AMD EPYC)."]}